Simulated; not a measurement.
{"material": "I4/mcm Ta₂B(101) on P4₂/mnm TiO₂(100)", "family": "metals on semiconductors and insulators", "design": {"substrate": "TiO2", "film": "Ta2B", "fit": 1}, "method": "One abrupt interface between two stoichiometric slabs in vacuum, at 0 K, with the film strained to the substrate. Indices are on the axes of each space group's standard setting. Each crystal was relaxed beforehand in r²SCAN+rVV10 in VASP. The learned potential PET-MAD ranked its faces and endings, and with D3 chose the arrangement, and but for magnetic metals and some other magnets set the film's thinning and inner displacements and each slab's far face, which DFT holds as they are. r²SCAN+rVV10 in our DFT code (PAW, 480 eV, dipole correction) relaxed up to 6 Å on each side of the interface, and the same atoms of each slab alone, for up to three pairs of endings. The values are those of the pair with the highest work of separation less the cost of its two cuts, which is the potential's less what the bare slabs gain in DFT. Band edges are those of the unstrained bulk crystals in HSE06, plus any spin–orbit shift from r²SCAN in VASP, lined up by the atoms' potentials in each slab's middle, and followed to the interface along any field there.", "check_against_measurements": {"summary": "The barriers were compared with published measurements on 249 pairs, whatever face was measured and with a pair's two barriers related by its measured gap, and were 0.45 eV off for electrons and 0.53 for holes (root mean square), with the largest misses on wide gaps. Their differences between two substrates under one metal beat predicting none, though for electrons only narrowly without the gaps of over 5 eV, but those between two metals on one substrate didn't: they were 0.44 eV off against 0.38, though 70% of those measured at 0.2 eV or more had the right sign. The works were compared with those of 62 pairs, mostly from liquid drops on ceramics or glass and then raised by 28% (the median by which the solid metals' calculated surface energies exceed their liquids' measured surface tensions), and were 0.76 J/m² too high on average, most of all on nitrides, SiC and diamond, and their differences were worse than predicting none (1.04 against 0.54 J/m²). The dipole is unchecked. Where two metals' barriers were calculated to differ by 0.65 eV or more, the measured difference was typically a third of that, so a ranking of metals is the calculation's, and may not hold in real contacts. The 25 electron barriers that were calculated at 0.6 eV or less, with 1.5 eV or more for holes, were 0.5 eV too low on average. About a fifth of the library was added after this comparison: most of its magnets, ordered alloys and semimetals, every crystal of over 24 atoms, and those with Pr, Nd or a noble gas. Eleven electron barriers with those metals, seven of them Cr's, were then 0.77 eV off, or 0.43 without Cr on BN, which was 2.2 eV too low. Three more were stopped unfinished.", "properties": {"electron barrier": {"bar": "missed, with an error in a change of substrate of 0.63 eV, against a bar of 0.40 and 1.31 for predicting no change", "least_change_taken_as_resolved": "0.65 eV"}, "hole barrier": {"bar": "missed, with an error in a change of substrate of 0.80 eV, against a bar of 0.40 and 1.71 for predicting no change", "least_change_taken_as_resolved": "0.8 eV"}}, "failed": {"a barrier's change between two metals on one substrate": "an error of 0.44 eV, against a bar of 0.40 and 0.38 for predicting no change", "work of separation": "an error in a change of 1.04 J/m², against a bar of 0.45 and 0.54 for predicting no change"}}, "known_limit": "Against measurements of liquid metals on crystals with a gap, this method's works of separation did worse than predicting no change. They are those of ideal, clean faces, and can be many times the measured ones, above all on diamond, SiC and nitrides.", "warnings": ["Nothing tests how far the two crystals would react in time, or whether this interface could be grown. Other faces, endings or oxygen contents can give very different values."], "caution": "Some of these results are doubtful; see the notes after them.", "substrate": {"formula": "TiO2", "space_group": "P4_2/mnm", "lattice_lengths_A": [4.587, 4.587, 2.957], "face": "(100)", "cells_in_the_ending": 1, "outer_planes_before_relaxing": "O, Ti at 0.9 Å, O at 1.8 Å, O at 2.3 Å", "on_the_relaxed_bare_face": "each element's outermost atom lies at a depth of 0.0 Å for O and 1.0 Å for Ti", "hse06_gap_eV": 3.37, "r2scan_rvv10_gap_without_spin_orbit_coupling_eV": 2.21, "spin_orbit_coupling_included": false, "bare_ionisation_energy_eV": 8.38, "bare_electron_affinity_eV": 5.0}, "film": {"formula": "Ta2B", "space_group": "I4/mcm", "lattice_lengths_A": [5.768, 5.768, 4.861], "face": "(101)", "cells_in_the_ending": 1, "outer_planes_before_relaxing": "Ta, B at 0.3 Å, Ta at 0.6 Å, Ta at 1.9 Å", "on_the_relaxed_bare_face": "each element's outermost atom lies at a depth of 0.0 Å for Ta and 0.5 Å for B", "note": "The lattice lengths are the unstrained crystal's, and the bare levels the strained film's.", "bare_work_function_eV": 3.67}, "fit": "4 cells of Ta₂B(101) on 6 of TiO₂(100), with [1-1-1] along [010], in 81.4 Å² and 228 atoms; the film is strained by −2.7% and −3.9% in the plane and +2.0% along its normal", "values": {"electron_barrier_eV": 0.45, "hole_barrier_eV": 2.92, "work_of_separation_J_per_m2": 2.43, "shortest_distance_across_A": 1.92, "interface_dipole_eV": -1.79}, "standard_errors": {"electron_barrier_eV": 0.2, "hole_barrier_eV": 0.2, "interface_dipole_eV": 0.2}, "definitions": {"electron_barrier_eV": "The substrate's conduction edge less the Fermi level.", "hole_barrier_eV": "The Fermi level less the substrate's valence edge.", "work_of_separation_J_per_m2": "The energy to part the interface into two relaxed slabs, with the film still strained.", "shortest_distance_across_A": "The shortest distance between an atom of the substrate and one of the film.", "interface_dipole_eV": "How far joining raises the film's levels against the substrate's, from where a common vacuum level puts them.", "standard_errors": "Rough allowances for tied endings, a field in a slab, charge in r²SCAN's bands or a semimetal's gap on the k-mesh. They aren't statistical, and leave out the method's own error."}, "search": ["the learned potential PET-MAD, with D3's dispersion, relaxed 32 placings, and has a work of separation of 2.76 J/m² for this one", "TiO₂ ends, before relaxing and in one cell of its face, in O, Ti at 0.9 Å, O at 1.8 Å, O at 2.3 Å", "Ta₂B ends, before relaxing and in one cell of its face, in Ta, B at 0.3 Å, Ta at 0.6 Å, Ta at 1.9 Å"], "other_endings": [], "bonding": "shortest distance across 1.92 Å (Ta–O, the film's atom first); contacts within 1.17 times their covalent radii and 0.7 Å of both atoms' shortest: Ta–O 14.7 per nm² at 1.92–2.24 Å, B–Ti 1.2 per nm² at 2.49 Å, Ta–Ti 1.2 per nm² at 2.83 Å", "structure": {"cell_A": [[0.0, 4.587, 0.0], [-17.744, 0.0, 0.0], [0.0, 0.0, 44.8]], "symbols": "O Ti O O Ti O O Ti O O Ti O O Ti O O Ti O O Ti O O Ti O O Ti O O Ti O O Ti O O Ti O O Ti O O Ti O O Ti O O Ti O O Ti O O Ti O O Ti O O Ti O O Ti O O Ti O O Ti O O Ti O O Ti O O Ti O O Ti O O Ti O O Ti O O Ti O O Ti O O Ti O O Ti O O Ti O O Ti O O Ti O O Ti O O Ti O O Ti O O Ti O O Ti O O Ti O O Ti O O Ti O O Ti O O Ti O O Ti O O Ti O Ta B Ta Ta B Ta Ta B Ta Ta B Ta Ta B Ta Ta B Ta Ta B Ta Ta B Ta Ta B Ta Ta B Ta Ta B Ta Ta B Ta Ta B Ta Ta B Ta Ta B Ta Ta B Ta Ta B Ta Ta B Ta Ta B Ta Ta B Ta Ta B Ta Ta B Ta Ta B Ta Ta B Ta Ta B Ta Ta B Ta Ta B Ta Ta B Ta", "substrate_atoms": 144, "positions_from_the_learned_potential_A": [[-14.79, 1.71, 6.71], [-13.31, 2.21, 7.69], [-14.78, 3.41, 8.47], [-13.31, 1.0, 9.06], [-14.8, 4.55, 9.93], [-13.31, 3.74, 10.83], [-14.79, 1.45, 11.34], [-13.31, 2.29, 12.24], [-14.79, 3.19, 13.14], [-13.31, 0.9, 13.64], [-14.79, 0.0, 14.54], [-13.31, 3.69, 15.44], [-14.79, 1.4, 15.93], [-13.31, 2.29, 16.83], [-14.79, 3.19, 17.73], [-13.31, 0.9, 18.23], [-14.79, 0.0, 19.13], [-13.32, 3.67, 20.05], [-14.81, 1.33, 20.62], [-13.29, 2.28, 21.38], [-14.82, 3.21, 22.34], [-13.32, 1.0, 22.97], [-14.77, 4.51, 23.6], [-13.42, 3.71, 24.77], [-11.83, 1.71, 6.71], [-10.35, 2.21, 7.69], [-11.83, 3.41, 8.47], [-10.35, 1.0, 9.06], [-11.84, 4.55, 9.93], [-10.35, 3.74, 10.83], [-11.83, 1.45, 11.34], [-10.35, 2.29, 12.24], [-11.83, 3.19, 13.14], [-10.35, 0.9, 13.64], [-11.83, 0.0, 14.54], [-10.35, 3.69, 15.44], [-11.83, 1.4, 15.93], [-10.35, 2.29, 16.83], [-11.83, 3.19, 17.73], [-10.35, 0.9, 18.23], [-11.83, 0.0, 19.13], [-10.37, 3.71, 20.08], [-11.82, 1.38, 20.6], [-10.34, 2.36, 21.4], [-11.91, 3.24, 22.35], [-10.39, 1.07, 22.99], [-11.85, 4.54, 23.7], [-10.24, 3.55, 24.35], [-8.87, 1.71, 6.71], [-7.4, 2.21, 7.69], [-8.87, 3.41, 8.47], [-7.39, 1.0, 9.06], [-8.88, 4.55, 9.93], [-7.39, 3.74, 10.83], [-8.87, 1.45, 11.34], [-7.39, 2.29, 12.24], [-8.87, 3.19, 13.14], [-7.39, 0.9, 13.64], [-8.87, 0.0, 14.54], [-7.39, 3.69, 15.44], [-8.87, 1.4, 15.93], [-7.39, 2.29, 16.83], [-8.87, 3.19, 17.73], [-7.39, 0.9, 18.23], [-8.87, 0.0, 19.13], [-7.39, 3.72, 20.03], [-8.94, 1.42, 20.52], [-7.35, 2.27, 21.29], [-8.79, 3.2, 22.32], [-7.37, 0.81, 22.54], [-8.88, 0.09, 23.47], [-7.55, 0.43, 24.9], [-5.92, 1.71, 6.71], [-4.44, 2.21, 7.69], [-5.91, 3.41, 8.47], [-4.44, 1.0, 9.06], [-5.92, 4.55, 9.93], [-4.44, 3.74, 10.83], [-5.91, 1.45, 11.34], [-4.44, 2.29, 12.24], [-5.91, 3.19, 13.14], [-4.44, 0.9, 13.64], [-5.91, 0.0, 14.54], [-4.44, 3.69, 15.44], [-5.91, 1.4, 15.93], [-4.44, 2.29, 16.83], [-5.91, 3.19, 17.73], [-4.44, 0.9, 18.23], [-5.91, 0.0, 19.13], [-4.39, 3.71, 20.1], [-5.83, 1.44, 20.49], [-4.38, 2.27, 21.48], [-5.94, 3.13, 22.38], [-4.47, 0.96, 22.89], [-5.86, 0.06, 23.45], [-4.71, 3.63, 24.86], [-2.96, 1.71, 6.71], [-1.48, 2.21, 7.69], [-2.95, 3.41, 8.47], [-1.48, 1.0, 9.06], [-2.97, 4.55, 9.93], [-1.48, 3.74, 10.83], [-2.96, 1.45, 11.34], [-1.48, 2.29, 12.24], [-2.96, 3.19, 13.14], [-1.48, 0.9, 13.64], [-2.96, 0.0, 14.54], [-1.48, 3.69, 15.44], [-2.96, 1.4, 15.93], [-1.48, 2.29, 16.83], [-2.96, 3.19, 17.73], [-1.48, 0.9, 18.23], [-2.96, 0.0, 19.13], [-1.49, 3.66, 20.04], [-2.91, 1.35, 20.62], [-1.51, 2.41, 21.34], [-2.83, 3.05, 22.56], [-1.58, 0.65, 23.99], [-2.79, 3.78, 24.42], [-0.87, 2.93, 24.77], [-0.0, 1.71, 6.71], [-16.27, 2.21, 7.69], [-17.74, 3.41, 8.47], [-16.26, 1.0, 9.06], [-0.01, 4.55, 9.93], [-16.27, 3.74, 10.83], [-17.74, 1.45, 11.34], [-16.27, 2.29, 12.24], [0.0, 3.19, 13.14], [-16.27, 0.9, 13.64], [0.0, 0.0, 14.54], [-16.27, 3.69, 15.44], [0.0, 1.4, 15.93], [-16.27, 2.29, 16.83], [0.0, 3.19, 17.73], [-16.27, 0.9, 18.23], [0.0, 0.0, 19.13], [-16.29, 3.62, 20.04], [-0.05, 1.27, 20.69], [-16.3, 2.24, 21.39], [-0.01, 3.18, 22.31], [-16.3, 0.96, 23.09], [-17.66, 4.36, 23.76], [-16.16, 3.53, 24.8], [-16.43, 0.49, 38.09], [-1.04, 0.37, 37.6], [-0.49, 2.75, 37.59], [-2.56, 1.63, 36.24], [-1.83, 3.96, 36.09], [-17.53, 0.41, 35.6], [-0.54, 2.67, 34.38], [-16.24, 3.73, 33.91], [-2.27, 0.33, 33.76], [-17.69, 0.34, 32.47], [-17.09, 2.63, 32.16], [-1.72, 2.63, 31.85], [-2.28, 0.31, 30.53], [-0.21, 1.53, 30.37], [-17.45, 3.79, 29.88], [-1.77, 2.47, 28.66], [-1.29, 0.15, 28.06], [-16.96, 1.43, 28.0], [-17.5, 3.68, 26.5], [-2.13, 3.79, 26.78], [-1.57, 1.43, 25.96], [-12.0, 1.64, 38.09], [-14.35, 1.52, 37.6], [-13.8, 3.89, 37.59], [-15.87, 2.78, 36.24], [-15.14, 0.52, 36.09], [-13.09, 1.56, 35.6], [-13.85, 3.82, 34.38], [-11.8, 0.29, 33.91], [-15.58, 1.48, 33.76], [-13.25, 1.49, 32.47], [-12.65, 3.78, 32.16], [-15.03, 3.78, 31.85], [-15.62, 1.46, 30.52], [-13.52, 2.67, 30.39], [-13.02, 0.33, 29.93], [-15.08, 3.63, 28.66], [-14.56, 1.3, 28.16], [-12.49, 2.56, 28.1], [-13.02, 0.21, 26.6], [-15.31, 0.42, 26.81], [-14.77, 2.57, 26.09], [-7.56, 2.79, 38.09], [-9.92, 2.67, 37.6], [-9.37, 0.45, 37.59], [-11.43, 3.92, 36.24], [-10.7, 1.67, 36.09], [-8.66, 2.71, 35.6], [-9.41, 0.38, 34.38], [-7.36, 1.44, 33.91], [-11.14, 2.63, 33.76], [-8.82, 2.64, 32.47], [-8.22, 0.34, 32.16], [-10.59, 0.34, 31.85], [-11.18, 2.59, 30.57], [-9.07, 3.8, 30.43], [-8.56, 1.46, 29.96], [-10.64, 0.15, 28.78], [-10.13, 2.36, 28.24], [-8.09, 3.66, 28.15], [-8.58, 1.29, 26.68], [-10.89, 1.39, 26.83], [-10.38, 3.61, 26.24], [-3.13, 3.93, 38.09], [-5.48, 3.81, 37.6], [-4.93, 1.6, 37.59], [-6.99, 0.48, 36.24], [-6.27, 2.82, 36.09], [-4.22, 3.85, 35.6], [-4.98, 1.52, 34.38], [-2.93, 2.58, 33.91], [-6.71, 3.77, 33.76], [-4.38, 3.78, 32.47], [-3.78, 1.48, 32.16], [-6.16, 1.48, 31.85], [-6.73, 3.73, 30.58], [-4.62, 0.38, 30.44], [-4.11, 2.62, 29.94], [-6.19, 1.26, 28.79], [-5.72, 3.49, 28.23], [-3.66, 0.24, 28.12], [-4.23, 2.52, 26.61], [-6.51, 2.52, 26.92], [-5.97, 0.15, 26.25]], "relaxed_positions_A": [[-14.79, 1.71, 6.71], [-13.31, 2.21, 7.69], [-14.78, 3.41, 8.47], [-13.31, 1.0, 9.06], [-14.8, 4.55, 9.93], [-13.31, 3.74, 10.83], [-14.79, 1.45, 11.34], [-13.31, 2.29, 12.24], [-14.79, 3.19, 13.14], [-13.31, 0.9, 13.64], [-14.79, 0.0, 14.54], [-13.31, 3.69, 15.44], [-14.79, 1.4, 15.93], [-13.31, 2.29, 16.83], [-14.79, 3.19, 17.73], [-13.31, 0.9, 18.23], [-14.79, 0.0, 19.13], [-13.32, 3.65, 20.03], [-14.81, 1.32, 20.61], [-13.29, 2.28, 21.38], [-14.81, 3.22, 22.34], [-13.31, 1.01, 22.98], [-14.75, 4.52, 23.63], [-13.4, 3.74, 24.78], [-11.83, 1.71, 6.71], [-10.35, 2.21, 7.69], [-11.83, 3.41, 8.47], [-10.35, 1.0, 9.06], [-11.84, 4.55, 9.93], [-10.35, 3.74, 10.83], [-11.83, 1.45, 11.34], [-10.35, 2.29, 12.24], [-11.83, 3.19, 13.14], [-10.35, 0.9, 13.64], [-11.83, 0.0, 14.54], [-10.35, 3.69, 15.44], [-11.83, 1.4, 15.93], [-10.35, 2.29, 16.83], [-11.83, 3.19, 17.73], [-10.35, 0.9, 18.23], [-11.83, 0.0, 19.13], [-10.36, 3.71, 20.06], [-11.83, 1.37, 20.58], [-10.34, 2.36, 21.42], [-11.9, 3.24, 22.32], [-10.37, 1.05, 22.96], [-11.85, 4.53, 23.69], [-10.29, 3.5, 24.31], [-8.87, 1.71, 6.71], [-7.4, 2.21, 7.69], [-8.87, 3.41, 8.47], [-7.39, 1.0, 9.06], [-8.88, 4.55, 9.93], [-7.39, 3.74, 10.83], [-8.87, 1.45, 11.34], [-7.39, 2.29, 12.24], [-8.87, 3.19, 13.14], [-7.39, 0.9, 13.64], [-8.87, 0.0, 14.54], [-7.39, 3.69, 15.44], [-8.87, 1.4, 15.93], [-7.39, 2.29, 16.83], [-8.87, 3.19, 17.73], [-7.39, 0.9, 18.23], [-8.87, 0.0, 19.13], [-7.39, 3.71, 20.02], [-8.94, 1.42, 20.5], [-7.38, 2.25, 21.32], [-8.8, 3.18, 22.34], [-7.39, 0.79, 22.51], [-8.9, 0.07, 23.56], [-7.47, 0.47, 24.88], [-5.92, 1.71, 6.71], [-4.44, 2.21, 7.69], [-5.91, 3.41, 8.47], [-4.44, 1.0, 9.06], [-5.92, 4.55, 9.93], [-4.44, 3.74, 10.83], [-5.91, 1.45, 11.34], [-4.44, 2.29, 12.24], [-5.91, 3.19, 13.14], [-4.44, 0.9, 13.64], [-5.91, 0.0, 14.54], [-4.44, 3.69, 15.44], [-5.91, 1.4, 15.93], [-4.44, 2.29, 16.83], [-5.91, 3.19, 17.73], [-4.44, 0.9, 18.23], [-5.91, 0.0, 19.13], [-4.39, 3.7, 20.1], [-5.83, 1.43, 20.48], [-4.39, 2.27, 21.47], [-5.93, 3.12, 22.39], [-4.46, 0.94, 22.88], [-5.86, 0.07, 23.43], [-4.69, 3.66, 24.85], [-2.96, 1.71, 6.71], [-1.48, 2.21, 7.69], [-2.95, 3.41, 8.47], [-1.48, 1.0, 9.06], [-2.97, 4.55, 9.93], [-1.48, 3.74, 10.83], [-2.96, 1.45, 11.34], [-1.48, 2.29, 12.24], [-2.96, 3.19, 13.14], [-1.48, 0.9, 13.64], [-2.96, 0.0, 14.54], [-1.48, 3.69, 15.44], [-2.96, 1.4, 15.93], [-1.48, 2.29, 16.83], [-2.96, 3.19, 17.73], [-1.48, 0.9, 18.23], [-2.96, 0.0, 19.13], [-1.49, 3.65, 20.03], [-2.91, 1.35, 20.61], [-1.5, 2.4, 21.34], [-2.83, 3.05, 22.56], [-1.54, 0.66, 23.98], [-2.79, 3.82, 24.37], [-0.88, 2.93, 24.76], [-0.0, 1.71, 6.71], [-16.27, 2.21, 7.69], [-17.74, 3.41, 8.47], [-16.26, 1.0, 9.06], [-0.01, 4.55, 9.93], [-16.27, 3.74, 10.83], [-17.74, 1.45, 11.34], [-16.27, 2.29, 12.24], [0.0, 3.19, 13.14], [-16.27, 0.9, 13.64], [0.0, 0.0, 14.54], [-16.27, 3.69, 15.44], [0.0, 1.4, 15.93], [-16.27, 2.29, 16.83], [0.0, 3.19, 17.73], [-16.27, 0.9, 18.23], [0.0, 0.0, 19.13], [-16.28, 3.62, 20.03], [-0.05, 1.27, 20.67], [-16.28, 2.25, 21.4], [-0.01, 3.2, 22.3], [-16.28, 0.97, 23.07], [-17.63, 4.36, 23.76], [-16.15, 3.54, 24.8], [-16.43, 0.5, 38.06], [-1.04, 0.38, 37.57], [-0.49, 2.75, 37.56], [-2.56, 1.64, 36.22], [-1.83, 3.97, 36.06], [-17.53, 0.42, 35.57], [-0.54, 2.68, 34.35], [-16.23, 3.74, 33.89], [-2.27, 0.34, 33.74], [-17.69, 0.35, 32.44], [-17.09, 2.64, 32.13], [-1.72, 2.64, 31.82], [-2.3, 0.31, 30.53], [-0.23, 1.51, 30.3], [-17.46, 3.78, 29.88], [-1.77, 2.49, 28.65], [-1.28, 0.16, 28.1], [-16.95, 1.44, 27.97], [-17.51, 3.68, 26.5], [-2.13, 3.79, 26.77], [-1.56, 1.44, 25.96], [-12.0, 1.65, 38.06], [-14.35, 1.53, 37.57], [-13.8, 3.9, 37.56], [-15.86, 2.78, 36.22], [-15.14, 0.53, 36.06], [-13.09, 1.57, 35.57], [-13.85, 3.82, 34.35], [-11.8, 0.3, 33.89], [-15.58, 1.49, 33.74], [-13.25, 1.5, 32.44], [-12.65, 3.78, 32.13], [-15.03, 3.78, 31.82], [-15.64, 1.47, 30.51], [-13.56, 2.64, 30.28], [-13.02, 0.31, 29.92], [-15.1, 3.66, 28.62], [-14.55, 1.32, 28.19], [-12.47, 2.57, 28.05], [-13.03, 0.23, 26.6], [-15.32, 0.45, 26.78], [-14.78, 2.57, 26.11], [-7.56, 2.79, 38.06], [-9.91, 2.67, 37.57], [-9.36, 0.46, 37.56], [-11.43, 3.93, 36.22], [-10.7, 1.67, 36.06], [-8.66, 2.71, 35.57], [-9.41, 0.38, 34.35], [-7.36, 1.44, 33.89], [-11.14, 2.63, 33.74], [-8.81, 2.64, 32.44], [-8.22, 0.34, 32.13], [-10.59, 0.34, 31.82], [-11.19, 2.59, 30.54], [-9.11, 3.77, 30.34], [-8.57, 1.45, 29.93], [-10.65, 0.17, 28.74], [-10.12, 2.37, 28.24], [-8.08, 3.66, 28.11], [-8.58, 1.29, 26.63], [-10.9, 1.36, 26.76], [-10.36, 3.65, 26.22], [-3.12, 3.94, 38.06], [-5.48, 3.82, 37.57], [-4.93, 1.61, 37.56], [-6.99, 0.49, 36.22], [-6.27, 2.82, 36.06], [-4.22, 3.86, 35.57], [-4.97, 1.53, 34.35], [-2.93, 2.59, 33.89], [-6.7, 3.78, 33.74], [-4.38, 3.79, 32.44], [-3.78, 1.49, 32.13], [-6.16, 1.49, 31.82], [-6.75, 3.74, 30.57], [-4.64, 0.35, 30.36], [-4.11, 2.61, 29.92], [-6.2, 1.29, 28.77], [-5.7, 3.51, 28.25], [-3.64, 0.25, 28.08], [-4.24, 2.55, 26.59], [-6.51, 2.52, 26.88], [-5.97, 0.17, 26.26]], "largest_force_eV_per_A": 0.062}, "notes_on_the_results": {"warnings": ["The Fermi level has reached r²SCAN's own conduction band, whose carriers hold it back, so the barriers are less sure. The edges are read just behind the relaxed atoms.", "The joined cell has rearranged, moving an atom of O in TiO₂ by 1.4 Å, and another search could end elsewhere."]}, "run_times": ["structure search with the learned potential PET-MAD and D3 (228 atoms): 598 s on 16 vCPUs (AMD EPYC).", "r²SCAN+rVV10 potentials and edges of a bulk crystal in our DFT code (6 atoms): 4 s on 16 vCPUs (AMD EPYC).", "HSE06 band edges of a bulk crystal in our DFT code (6 atoms): 6 s on 16 vCPUs (AMD EPYC).", "r²SCAN+rVV10 relaxation of a slab in our DFT code, 3 runs (84 to 228 atoms): 212 to 4,194 s each on 16 vCPUs (Intel Xeon).", "r²SCAN+rVV10 single point of a slab in our DFT code (228 atoms): 415 s on 60 vCPUs (Intel Xeon).", "r²SCAN+rVV10 single point of a slab in our DFT code, 2 runs (84 to 144 atoms): 182 to 227 s each on 16 vCPUs (Intel Xeon)."]}